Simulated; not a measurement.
{"formula": "RuPtP", "space_group": "Pnma", "property": "plasma frequency and Fermi velocity", "method": {"name": "r²SCAN", "program": "The DFT code and BoltzTraP2 26.3.1", "known_error": "In our tests on 28 metals, its plasma frequencies missed the measured ones by 13% in the median and were mostly too high, most of all in the magnets Fe and FeSn, at 1.7 and 2.6 times the measured."}, "notes": ["BoltzTraP2 interpolated the bands from 525 irreducible k-points. The sums over the Fermi surface are at 300 K, without spin–orbit coupling. The plasma frequency is Drude's, unscreened. All electrons are taken to have one mean free path λ, which isn't calculated. Correlations that make electrons heavier are left out."], "caution": "The crystal's structure or ground state is in some doubt; see the notes after the results.", "values": {"plasma_frequency_eV": 4.82, "rms_fermi_velocity_1e5_m_per_s": 6.49, "resistivity_times_mean_free_path_1e-16_ohm_m2": 14.3, "lowest_plasma_frequency_eV": 4.42, "highest_plasma_frequency_eV": 5.04, "resistivity_times_mean_free_path_along_best_axis_1e-16_ohm_m2": 12.7, "resistivity_times_mean_free_path_along_worst_axis_1e-16_ohm_m2": 16.7}, "structure": {"cell": {"a": 8.045, "b": 3.846, "c": 5.641}, "sites": [["Ru", "4c", 0.1247, 0.25, 0.0506], ["Pt", "4c", 0.1167, 0.25, 0.5527], ["P", "4c", 0.3567, 0.25, 0.3114]], "relaxed_in": "r²SCAN", "starting_structure": "a guess, made by putting other elements into another crystal's structure, and relaxing or resizing it with learned potentials"}, "ground_state": {"method": "r²SCAN", "program": "dft", "energy_above_hull_meV_per_atom": 0, "magnetic_order": "none"}, "notes_on_the_results": {"notes": ["The plasma frequency is 5.04 eV along c, 4.97 along b and 4.42 along a, with a root mean square of 4.82. On their own k-mesh, these sums have 0.31 states per eV and atom at the Fermi level.", "The resistivity times λ is 12.7 × 10⁻¹⁶ Ω m² along c, 14.0 along b and 16.7 along a, with a harmonic mean of 14.3.", "The remaining notes are on the crystal's structure and ground state.", "Learned potentials relaxed some other structures of this formula and put them higher, and DFT didn't calculate them, so one may still be lower."]}, "run_times": {"this_property": ["r²SCAN single point with band energies, 5 runs (12 atoms, 240 k-points): from 11 s (bands at 84 k-points) to 21 s (bands at 525 k-points) on 16 vCPUs (AMD EPYC), summing to 87 s.", "BoltzTraP2, band interpolation and Boltzmann transport, 3 runs (12 atoms, 6 bands): from 5 s (84 irreducible k-points) to 9 s (525 irreducible k-points) on 4 vCPUs (AMD EPYC), summing to 20 s.", "Together these used 25 vCPU-minutes."]}}